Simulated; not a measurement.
{"formula": "Ba4RhTi3O12", "space_group": "P3m1", "property": "magnetic ground state among collinear orders", "method": {"name": "r²SCAN", "program": "dft", "known_error": "On oxides and halides that come out as metals without a U in our tests, it told rightly whether a magnet has a net moment or is an antiferromagnet in 25 of 44, and gave moments to 32 of 38 that have no magnetic order. Its competing phases and elements may have used any of our builds. Put on one zero, their energies agreed within 0.13 meV per atom in nine of ten, but about one magnetic run in fifty ended in another state."}, "notes": ["The moments are spins alone, and a site's is that within a sphere whose radius is about 0.4 of its atom's shortest bond. That holds only a third to three quarters of a 4d or 5d ion's spin.", "A label such as Rh1 counts that element's sites, in the structure's order.", "Without a U, r²SCAN can turn an insulating oxide or halide with moments into a metal.", "r²SCAN can give a metal moments that are too large, or that the real one lacks, and can choose the wrong order."], "caution": "Some of these results are doubtful; see the notes after them.", "structure": {"cell": {"a": 5.723, "c": 28.063}, "sites": [["Ba", "1a", 0, 0, 0], ["Ba", "1a", 0, 0, 0.1549], ["Ba", "1a", 0, 0, 0.4986], ["Ba", "1a", 0, 0, 0.6541], ["Ba", "1b", "1/3", "2/3", 0.2497], ["Ba", "1b", "1/3", "2/3", 0.4033], ["Ba", "1b", "1/3", "2/3", 0.7477], ["Ba", "1b", "1/3", "2/3", 0.9048], ["Ba", "1c", "2/3", "1/3", 0.0774], ["Ba", "1c", "2/3", "1/3", 0.3251], ["Ba", "1c", "2/3", "1/3", 0.5767], ["Ba", "1c", "2/3", "1/3", 0.8261], ["Rh", "1a", 0, 0, 0.2806], ["Rh", "1a", 0, 0, 0.7791], ["Rh", "1b", "1/3", "2/3", 0.6223], ["Ti", "1a", 0, 0, 0.3734], ["Ti", "1a", 0, 0, 0.8767], ["Ti", "1b", "1/3", "2/3", 0.0313], ["Ti", "1b", "1/3", "2/3", 0.127], ["Ti", "1b", "1/3", "2/3", 0.5265], ["Ti", "1c", "2/3", "1/3", 0.2041], ["Ti", "1c", "2/3", "1/3", 0.45], ["Ti", "1c", "2/3", "1/3", 0.7005], ["Ti", "1c", "2/3", "1/3", 0.9541], ["O", "3d", 0.1504, 0.8496, 0.8246], ["O", "3d", 0.1527, 0.8473, 0.3276], ["O", "3d", 0.1827, 0.8173, 0.5753], ["O", "3d", 0.1838, 0.8162, 0.0742], ["O", "3d", 0.4997, 0.5003, 0.1591], ["O", "3d", 0.5006, 0.4994, 0.4912], ["O", "3d", 0.5027, 0.4973, 0.9896], ["O", "3d", 0.5028, 0.4972, 0.6613], ["O", "3d", 0.8289, 0.1711, 0.2397], ["O", "3d", 0.8312, 0.1688, 0.74], ["O", "3d", 0.8319, 0.1681, 0.4114], ["O", "3d", 0.8335, 0.1665, 0.9091]], "relaxed_in": "r²SCAN", "starting_structure": "a guess, made by putting other elements into another crystal's structure, and relaxing or resizing it with learned potentials"}, "values": {"magnetic_order": "ferromagnetic", "kind_of_order_is_decided_in_this_method": false, "net_moment_μB_per_formula_unit": 1.0, "magnetisation_T": 0.044, "site_moments_μB": {"Rh1": 0.18, "Rh2": 0.69, "Rh3": 0.52, "Ti8": -0.06, "O1": 0.06, "O3": 0.04, "O8": 0.13, "O9": 0.03, "O10": 0.16}, "spin_polarisation_at_fermi_level_percent": -99, "whole_band_gap_of_the_insulating_spin_eV": 1.72, "list_of_orders": [{"order": "parallel spins", "energy_meV_per_magnetic_atom": 0}, {"order": "spins opposed in none of the Rh2–Rh3 pairs at 5.50 Å and all at 23.89 Å", "energy_meV_per_magnetic_atom": 0.1}, {"order": "parallel spins with other moments on Rh", "energy_meV_per_magnetic_atom": 0.2}, {"order": "spins opposed in 1/3 of the Rh2–Rh3 pairs at 5.50 Å and 2/3 at 23.89 Å", "energy_meV_per_magnetic_atom": 20}]}, "ground_state": {"method": "r²SCAN", "program": "dft", "energy_above_hull_meV_per_atom": 0}, "notes_on_the_results": {"notes": ["By their coarse meshes of k-points, the list's energies can be several meV off.", "The polarisation is averaged over about 0.1 eV, and is negative since it favours the minority spin.", "The magnetic order is undecided, since the lowest states are too close to rank with confidence. One of them has opposed spins and no net moment, and the values are for another.", "This is the lowest state found from 22 collinear starts. The list's distances and energies, per magnetic atom, are from rougher runs with fewer k-points, on the structure relaxed from parallel spins. With the full k-points, and relaxed only where that promised a gain, the best other state lies 0.1 meV per magnetic atom higher. The list leaves out further states, from +21 up. The atoms that count as magnetic here are 2/3 of the Rh.", "The Rh ions lie on a symmetry axis and, by a rough count from the net moment, may have their d level partly filled. Uniform strains that split it led to no clearly lower state, but no run started from a Jahn–Teller distortion that alternates from ion to ion. So r²SCAN could have missed a gap that needs such a distortion, or an order of the orbitals or charges.", "The ground state's Fermi level lies about 0.3 eV below a gap of about 1.2 eV, with 3 holes between them for every 60 atoms. It is a half-metal, with its gap in the majority spin.", "The ground state leaves out spin–orbit coupling, which is strong on Rh, and can change or remove the moments, and with them the order and any gap."]}}